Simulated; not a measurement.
{"property": "binding of a point defect to a dislocation", "host": "Nb", "host_structure": "bcc", "dislocation": "1/2⟨111⟩ 71° mixed dislocation", "burgers_vector": "1/2⟨111⟩, 2.83 Å long", "line": "⟨111⟩", "glide_plane": "{110}", "defect": "Mn in place of Nb", "series": ["Substitutes for Nb, and its vacancy, at the 1/2⟨111⟩ 71° mixed dislocation in Nb, by defect", "Mn in place of Nb at the dislocations of Nb, by dislocation", "Substitutional Mn at the 1/2⟨111⟩ 71° mixed dislocation in bcc elements, by host"], "definition": "The defect's energy in the perfect crystal less that at its best place found at the core, each over the same cell without it, so that a positive value means attraction. The defect is defined by the atoms added and removed, and may take any shape.", "cell": "A periodic cell of 414 atoms, 8.5 Å long along the line, has two straight dislocations of opposite sign. Each lies 19 Å from the nearest other, and the cell was strained to cancel its mean normal stresses across the line, which leaves shear stresses of up to 0.2 GPa. One dislocation takes the defect.", "method": "Plane-wave PAW DFT in our DFT code, at 0 K, with no vibrations or spin–orbit coupling. Every run has a cutoff of 330 eV (the middle of its fade, and below the program's default for many elements) and Gaussian smearing of 0.25 eV. PBEsol relaxed the structures, at its own lattice. The values in r²SCAN and RPBE are single points on those, scaled to each one's own volume. Each supercell's energy follows our DFT code's search for lower electronic states, magnetic ones included. The reference is a perfect supercell of 216 atoms with the same length along the line. Forces are under 0.02 eV/Å, with the atoms over 11 Å across the line from the defect held, on a 1×1×2 k-mesh that is shifted by a quarter step. Half-shifted meshes of 2×2×7 and 3×3×7 in the two cells, run from the same moments with no new search, change PBEsol's binding by +0.03 eV, which is added to each method's value. They also decide between places within 0.08 eV.", "search": "At the core the learned potential PET-OMat made 32 relaxations, from unlike sites and from random leaps. DFT relaxed 4 structures: the lowest of those and some sites picked for their strain or bonding. The perfect crystal was searched likewise, with 1 in DFT.", "known_errors": "This kind of calculation narrowly missed its check against measurements. r²SCAN gave 9 of 13 bindings within a factor of 1.5 (median error 18%), while H in Al, N in Fe, O in Ta and Ag in Al were 36 to 70% too weak. Differences between like cases had 13 of 16 signs right, but a median error of 53%, where 50% was allowed. That covers only the hosts Al, Fe, Ni, Cu, Ag, Ta and W. In a test with embedded-atom potentials, this cell bound a vacancy 14% more strongly in W and 15% more strongly in Fe than a cell over twice as wide. In 5 DFT repeats, a line at least half as long again changed the binding by 0.015 eV (3%) on average. In 11 random cases, a search twice as wide and from another seed changed none by over 0.03 eV (3%). On nine bindings in Al, Cu, Mo and W, eight of them in smaller cells, r²SCAN in VASP differed by 0.012 eV (2%) on average, and by at most 0.035 eV (9%). On 27 in Al, Nb and Ta it differed by 0.029 eV (4%) on average, and most for Fe, whose moments differed too: by 0.12 eV (14%) in Ta, and by 0.23 eV in Nb, where our DFT code found no binding. In 58 tests of r²SCAN, PBEsol and RPBE on small cells, these settings gave forces within 0.5% of those at 600 eV with the default cores.", "binding_energy_eV": {"PBEsol": 0.68, "r²SCAN": 0.53, "RPBE": 0.63}, "agreement": "All find attraction. They span 0.15 eV, or 24% of their mean size.", "by_place": {"about": "PBEsol's binding at each unlike place that it relaxed, on the relaxations' mesh, plus the finer meshes' change of the best place's binding. So the other rows can be 0.1 eV off.", "columns": ["x from the core's middle (Å)", "y", "the clean site's volume (% over the crystal's)", "nearest atoms", "binding (eV)"], "rows": [[1.3, -0.8, -4.1, "7 Nb at 2.39–2.84 Å", 0.68], [-3.8, -0.7, -0.9, "7 Nb at 2.42–2.79 Å", 0.29], [14.1, 0.1, -0.1, "14 Nb at 2.73–3.27 Å", -0.02, "between the dislocations"], [1.8, 2.0, 10.0, "9 Nb at 2.52–3.11 Å", -0.55]]}, "structures_in_PBEsol": {"about": "Of the main states. Atoms are given in Å from the guest, with z along the line, and at the core y normal to {110}. The crystal's nearest neighbours are 2.83 Å apart. A Löwdin charge depends on its basis, and suits only a comparison of the two places.", "clean_core": {"atoms_unlike_the_crystal's_by_common_neighbour_analysis_in_2.83_ang_of_line": {"other": 4}}, "at_the_core": {"ang_from_the_core's_middle": 1.5, "side": "the extra half-plane's (compressed)", "clean_site's_Voronoi_volume_percent_over_the_crystal's": -4.1, "nearest_atoms": "7 Nb at 2.39–2.84 Å", "ang_off_its_site": 0.21, "host_atoms_that_moved_over_0.3_bonds": 0, "Lowdin_charge_e": 0.33, "moment_added_to_the_cell_muB": 0.0, "atoms": ["Mn 0.00 0.00 0.00", "Nb -2.23 0.28 -0.83", "Nb 2.22 0.45 0.79", "Nb 1.29 -2.06 -0.96", "Nb -1.22 -2.15 0.95", "Nb -0.04 0.13 -2.76", "Nb -0.03 0.13 2.79", "Nb 0.20 2.56 -1.21", "Nb 0.13 2.59 1.51", "Nb -2.37 0.25 1.89", "Nb 2.34 0.45 -1.97", "Nb 1.32 -2.12 1.85", "Nb -1.26 -2.20 -1.85", "Nb -2.89 2.75 0.33", "Nb 3.82 -1.85 -0.11"]}, "in_the_perfect_crystal": {"nearest_atoms": "14 Nb at 2.74–3.26 Å", "ang_off_its_site": 0.0, "host_atoms_that_moved_over_0.3_bonds": 0, "Lowdin_charge_e": 0.33, "moment_added_to_the_cell_muB": 0.0, "atoms": ["Mn 0.00 0.00 0.00", "Nb -1.29 -2.23 0.92", "Nb 1.29 2.23 -0.92", "Nb -2.58 0.00 -0.92", "Nb 1.29 -2.24 -0.92", "Nb -1.29 2.24 0.92", "Nb 2.59 0.00 0.92", "Nb 0.00 0.00 2.76", "Nb 0.00 0.00 -2.76", "Nb -1.32 -2.30 -1.88", "Nb 1.33 -2.30 1.88", "Nb 1.33 2.30 1.88", "Nb -2.65 0.00 1.89", "Nb -1.32 2.30 -1.88", "Nb 2.65 0.00 -1.89"]}}, "run_times": ["PBEsol relaxation of the host alone in the dipole's cell, with a search for lower electronic states, in our DFT code (414 atoms): 89 s on one H100.", "a search of a defect's sites and shapes, with the learned potential PET-OMat, 2 runs (216 to 414 atoms): 65 to 89 s each on 16 vCPUs (AMD EPYC, Intel Xeon).", "PBEsol relaxation of the defect in the dipole's cell, with a search for lower electronic states, in our DFT code, 4 runs (414 atoms): 80 to 244 s each on one H100.", "PBEsol single point of the host alone in the dipole's cell, on a finer mesh, in our DFT code (414 atoms): 35 s on one H100.", "PBEsol single point of the defect in the dipole's cell, on a finer mesh, in our DFT code (414 atoms): 33 s on one H100.", "r²SCAN single point of the defect in the dipole's cell, with a search for lower electronic states, in our DFT code (414 atoms): 84 s on one H100.", "r²SCAN single point of the host alone in the dipole's cell, with a search for lower electronic states, in our DFT code (414 atoms): 125 s on one H100.", "RPBE single point of the defect in the dipole's cell, with a search for lower electronic states, in our DFT code (414 atoms): 69 s on one H100.", "RPBE single point of the host alone in the dipole's cell, with a search for lower electronic states, in our DFT code (414 atoms): 71 s on one H100.", "PBEsol relaxation of the host alone in the perfect supercell, with a search for lower electronic states, in our DFT code (216 atoms): 707 s on 16 vCPUs (AMD EPYC).", "PBEsol relaxation of the defect in the perfect supercell, with a search for lower electronic states, in our DFT code (216 atoms): 27 s on one H100.", "PBEsol single point of the host alone in the perfect supercell, on a finer mesh, in our DFT code (216 atoms): 22 s on one H200.", "PBEsol single point of the defect in the perfect supercell, on a finer mesh, in our DFT code (216 atoms): 26 s on one H100.", "r²SCAN single point of the defect in the perfect supercell, with a search for lower electronic states, in our DFT code (216 atoms): 28 s on one H100.", "r²SCAN single point of the host alone in the perfect supercell, with a search for lower electronic states, in our DFT code (216 atoms): 1,597 s on 16 vCPUs (AMD EPYC).", "RPBE single point of the defect in the perfect supercell, with a search for lower electronic states, in our DFT code (216 atoms): 38 s on one H100.", "RPBE single point of the host alone in the perfect supercell, with a search for lower electronic states, in our DFT code (216 atoms): 891 s on 16 vCPUs (AMD EPYC)."]}